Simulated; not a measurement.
{"formula": "IrGa", "space_group": "C2/m", "property": "orbital make-up of the electronic states", "method": {"name": "r²SCAN, with Löwdin's projections of the states", "program": "our DFT code", "known_error": "In our tests on 61 crystals, our DFT code and VASP agreed within 0.05 eV on a centre and 1 point on a share nine times in ten, but another choice of orbitals often changes a share by 10 to 60% of itself, and typically moves a centre by 0.1 eV, or by 0.3 for an early metal's d and 0.7 for a metal's p."}, "notes": ["Our DFT code projects the states on free atoms' orbitals, made orthogonal by Löwdin's method, and our own script averages over energy, so counts and shares are approximate.", "A shell's centre is the mean energy of the middle 80% of its filled states, over all its element's atoms, and its marks are the means around their 10% and 90% points. Its count includes its share of the bonds, so a formally empty shell has one too.", "Energies are from the Fermi level, and states are counted down to −12 eV, or −17 for Ga 4s and Ga 4p. A shell may have gaps between its marks, so its centre is a mean and needn't be a level. Weight in a distant band can pull a mark far out, and the centre too.", "Densities of states are of both spins, and are converged to about 5%, except beside narrow peaks and in dips. Those at the Fermi level are averaged over about 0.1 eV, so beside a steep edge they take in its tail.", "The rest of the states lies in shells that aren't named, such as most elements' outer s, or in no orbital, as between the atoms. Most metals' empty p shells aren't projected on, so their neighbours' counts and shares take in part of that weight.", "These states are calculated without spin–orbit coupling, which would split Ir 5d."], "structure": {"cell": {"a": 17.69, "b": 2.958, "c": 4.333, "beta": 99.11}, "sites": [["Ir", "4i", 0.0595, 0, 0.2825], ["Ir", "4i", 0.1818, 0, 0.8277], ["Ga", "4i", 0.3136, 0, 0.6613], ["Ga", "4i", 0.4374, 0, 0.2136]], "relaxed_in": "r²SCAN", "starting_structure": "a guess, made by putting other elements into another crystal's structure, and relaxing or resizing it with learned potentials"}, "values": {"filled_shells": {"Ir 5d": {"electrons_per_atom": 8.1, "centre_eV": -3.14, "lower_mark_eV": -6.0, "upper_mark_eV": -1.1}, "Ga 4s": {"electrons_per_atom": 1.0, "centre_eV": -8.13, "lower_mark_eV": -10.9, "upper_mark_eV": -4.0}, "Ga 4p": {"electrons_per_atom": 2.1, "centre_eV": -5.06, "lower_mark_eV": -9.4, "upper_mark_eV": -1.6}}, "states_at_the_fermi_level_per_eV_per_atom": 0.22, "mean_states_per_eV_per_atom_in_ranges_from_the_fermi_level": {"−1.5 to 0 eV": 0.55, "−0.3 to 0 eV": 0.25, "0 to 0.3 eV": 0.21, "0 to 1.5 eV": 0.33}, "shares_at_the_fermi_level_percent": {"Ir 5d": 67, "Ga 4p": 21, "Ga 4s": 5, "the rest": 8}, "states_at_the_fermi_level_per_eV_per_atom_of_its_element": {"Ir 5d": 0.3, "Ga 4s": 0.02, "Ga 4p": 0.091}}, "ground_state": {"method": "r²SCAN", "program": "our DFT code", "energy_above_hull_meV_per_atom": 0, "magnetic_order": "none"}, "notes_on_the_results": {"notes": ["Within 1.5 eV of the Fermi level the density of states, per eV and atom and averaged over about 0.1 eV, is highest (1.04) at the lower end of that range. Within 1.5 eV of the Fermi level it is lowest (0.19) at +0.50 eV."]}, "run_times": {"this_property": ["Our DFT code, r²SCAN single point with density of states (8 atoms, 1,152 k-points, 7,260-point k-mesh for the density of states): 51 s on 16 vCPUs (AMD EPYC)."]}}